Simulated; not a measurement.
{"material": "Fm-3m ZrN(100) on P-3m1 SnS₂(0001)", "family": "metals on semiconductors and insulators", "design": {"substrate": "SnS2", "film": "ZrN", "fit": 1}, "method": "One abrupt interface between two stoichiometric slabs in vacuum, at 0 K, with the film strained to the substrate. Indices are on the axes of each space group's standard setting. Each crystal was relaxed beforehand in r²SCAN+rVV10 in VASP. The learned potential PET-MAD ranked its faces and endings, and with D3 chose the arrangement, and but for magnetic metals and some other magnets set the film's thinning and inner displacements and each slab's far face, which DFT holds as they are. r²SCAN+rVV10 in our DFT code (PAW, 480 eV, dipole correction) relaxed up to 6 Å on each side of the interface, and the same atoms of each slab alone, for up to three pairs of endings. The values are those of the pair with the highest work of separation less the cost of its two cuts, which is the potential's less what the bare slabs gain in DFT. Band edges are those of the unstrained bulk crystals in HSE06, plus any spin–orbit shift from r²SCAN in VASP, lined up by the atoms' potentials in each slab's middle, and followed to the interface along any field there.", "check_against_measurements": {"summary": "The barriers were compared with published measurements on 249 pairs, whatever face was measured and with a pair's two barriers related by its measured gap, and were 0.45 eV off for electrons and 0.53 for holes (root mean square), with the largest misses on wide gaps. Their differences between two substrates under one metal beat predicting none, though for electrons only narrowly without the gaps of over 5 eV, but those between two metals on one substrate didn't: they were 0.44 eV off against 0.38, though 70% of those measured at 0.2 eV or more had the right sign. The works were compared with those of 62 pairs, mostly from liquid drops on ceramics or glass and then raised by 28% (the median by which the solid metals' calculated surface energies exceed their liquids' measured surface tensions), and were 0.76 J/m² too high on average, most of all on nitrides, SiC and diamond, and their differences were worse than predicting none (1.04 against 0.54 J/m²). The dipole is unchecked. Where two metals' barriers were calculated to differ by 0.65 eV or more, the measured difference was typically a third of that, so a ranking of metals is the calculation's, and may not hold in real contacts. The 25 electron barriers that were calculated at 0.6 eV or less, with 1.5 eV or more for holes, were 0.5 eV too low on average. About a fifth of the library was added after this comparison: most of its magnets, ordered alloys and semimetals, every crystal of over 24 atoms, and those with Pr, Nd or a noble gas. Eleven electron barriers with those metals, seven of them Cr's, were then 0.77 eV off, or 0.43 without Cr on BN, which was 2.2 eV too low. Three more were stopped unfinished.", "properties": {"electron barrier": {"bar": "missed, with an error in a change of substrate of 0.63 eV, against a bar of 0.40 and 1.31 for predicting no change", "least_change_taken_as_resolved": "0.65 eV"}, "hole barrier": {"bar": "missed, with an error in a change of substrate of 0.80 eV, against a bar of 0.40 and 1.71 for predicting no change", "least_change_taken_as_resolved": "0.8 eV"}}, "failed": {"a barrier's change between two metals on one substrate": "an error of 0.44 eV, against a bar of 0.40 and 0.38 for predicting no change", "work of separation": "an error in a change of 1.04 J/m², against a bar of 0.45 and 0.54 for predicting no change"}}, "known_limit": "Against measurements of liquid metals on crystals with a gap, this method's works of separation did worse than predicting no change. They are those of ideal, clean faces, and can be many times the measured ones, above all on diamond, SiC and nitrides.", "warnings": ["Nothing tests how far the two crystals would react in time, or whether this interface could be grown. Other faces, endings or oxygen contents can give very different values."], "substrate": {"formula": "SnS2", "space_group": "P-3m1", "lattice_lengths_A": [3.664, 3.664, 5.928], "face": "(0001)", "cells_in_the_ending": 1, "outer_planes_before_relaxing": "S, Sn at 1.5 Å, S at 2.9 Å", "on_the_relaxed_bare_face": "each element's outermost atom lies at a depth of 0.0 Å for S and 1.5 Å for Sn", "hse06_gap_eV": 2.28, "r2scan_rvv10_gap_without_spin_orbit_coupling_eV": 1.69, "spin_orbit_coupling_included": true, "bare_ionisation_energy_eV": 7.31, "bare_electron_affinity_eV": 5.03}, "film": {"formula": "ZrN", "space_group": "Fm-3m", "lattice_lengths_A": [4.58, 4.58, 4.58], "face": "(100)", "cells_in_the_ending": 1, "outer_planes_before_relaxing": "ZrN, ZrN at 2.3 Å", "on_the_relaxed_bare_face": "each element's outermost atom lies at a depth of 0.0 Å for N and 0.2 Å for Zr", "note": "The lattice lengths are the unstrained crystal's, and the bare levels the strained film's.", "bare_work_function_eV": 2.18}, "fit": "8 cells of ZrN(100) on 7 of SnS₂(0001), with [01-1] along [1-100], in 81.4 Å² and 180 atoms; the film is strained by −1.0% and −2.0% in the plane and +0.7% along its normal", "values": {"electron_barrier_eV": 0.28, "hole_barrier_eV": 2.0, "work_of_separation_J_per_m2": 1.72, "shortest_distance_across_A": 2.59, "interface_dipole_eV": -3.14}, "standard_errors": {}, "definitions": {"electron_barrier_eV": "The substrate's conduction edge less the Fermi level.", "hole_barrier_eV": "The Fermi level less the substrate's valence edge.", "work_of_separation_J_per_m2": "The energy to part the interface into two relaxed slabs, with the film still strained.", "shortest_distance_across_A": "The shortest distance between an atom of the substrate and one of the film.", "interface_dipole_eV": "How far joining raises the film's levels against the substrate's, from where a common vacuum level puts them."}, "search": ["the learned potential PET-MAD, with D3's dispersion, relaxed 32 placings, and has a work of separation of 1.63 J/m² for this one", "SnS₂ ends, before relaxing and in one cell of its face, in S, Sn at 1.5 Å, S at 2.9 Å", "ZrN ends, before relaxing and in one cell of its face, in ZrN, ZrN at 2.3 Å"], "other_endings": [], "bonding": "shortest distance across 2.59 Å (Zr–S, the film's atom first); contacts within 1.17 times their covalent radii and 0.7 Å of both atoms' shortest: Zr–S 11.1 per nm² at 2.59–2.78 Å", "structure": {"cell_A": [[0.0, 6.346, 0.0], [-12.824, -3.173, 0.0], [0.0, 0.0, 48.0]], "symbols": "S Sn S S Sn S S Sn S S Sn S S Sn S S Sn S S Sn S S Sn S S Sn S S Sn S S Sn S S Sn S S Sn S S Sn S S Sn S S Sn S S Sn S S Sn S S Sn S S Sn S S Sn S S Sn S S Sn S S Sn S S Sn S S Sn S S Sn S S Sn S Zr N Zr N Zr N Zr N Zr N Zr N Zr N Zr N Zr N Zr N Zr N Zr N Zr N Zr N Zr N Zr N Zr N Zr N Zr N Zr N Zr N Zr N Zr N Zr N Zr N Zr N Zr N Zr N Zr N Zr N Zr N Zr N Zr N Zr N Zr N Zr N Zr N Zr N Zr N Zr N Zr N Zr N Zr N Zr N Zr N Zr N Zr N Zr N", "substrate_atoms": 84, "positions_from_the_learned_potential_A": [[-9.16, 1.06, 6.52], [-10.99, 0.0, 7.99], [-10.99, 2.12, 9.45], [-9.16, 1.06, 12.45], [-10.99, 0.0, 13.91], [-10.99, 2.12, 15.37], [-9.16, 1.06, 18.37], [-10.99, 0.0, 19.84], [-10.99, 2.12, 21.3], [-9.17, 1.04, 24.21], [-11.01, 0.01, 25.62], [-11.04, 2.07, 27.18], [-5.49, 1.06, 6.52], [-7.33, 0.0, 7.99], [-7.33, 2.12, 9.45], [-5.5, 1.06, 12.45], [-7.33, -0.0, 13.91], [-7.33, 2.12, 15.37], [-5.5, 1.06, 18.37], [-7.33, -0.0, 19.84], [-7.33, 2.12, 21.3], [-5.53, 1.06, 24.21], [-7.33, 0.0, 25.64], [-7.49, 2.1, 27.2], [-7.33, 4.23, 6.52], [-9.16, 3.18, 7.99], [-9.16, -1.05, 9.45], [-7.33, 4.23, 12.45], [-9.16, 3.17, 13.91], [-9.16, -1.06, 15.37], [-7.33, 4.23, 18.37], [-9.16, 3.17, 19.84], [-9.16, -1.06, 21.3], [-7.33, 4.22, 24.21], [-9.17, 3.17, 25.64], [-9.01, -1.08, 27.2], [-1.83, 1.06, 6.52], [-3.66, 0.0, 7.99], [-3.66, 2.12, 9.45], [-1.83, 1.06, 12.45], [-3.66, -0.0, 13.91], [-3.66, 2.12, 15.37], [-1.83, 1.06, 18.37], [-3.66, -0.0, 19.84], [-3.66, 2.12, 21.3], [-1.84, 1.02, 24.24], [-3.67, 0.0, 25.63], [-4.08, 1.99, 27.33], [-3.66, 4.23, 6.52], [-5.49, 3.18, 7.99], [-5.5, -1.05, 9.45], [-3.66, 4.23, 12.45], [-5.5, 3.17, 13.91], [-5.5, -1.06, 15.37], [-3.66, 4.23, 18.37], [-5.5, 3.17, 19.84], [-5.5, -1.06, 21.3], [-3.7, 4.25, 24.23], [-5.48, 3.19, 25.62], [-5.46, -1.1, 27.18], [-10.99, -2.11, 6.52], [-12.82, -3.17, 7.99], [-0.0, 2.12, 9.45], [-10.99, -2.12, 12.45], [0.0, 0.0, 13.91], [0.0, 2.12, 15.37], [-10.99, -2.12, 18.37], [0.0, 0.0, 19.84], [0.0, 2.12, 21.3], [-10.97, -2.12, 24.21], [-0.0, -0.0, 25.63], [-12.42, -1.18, 27.33], [-12.82, 1.06, 6.52], [-1.83, 3.18, 7.99], [-1.83, 5.29, 9.45], [0.0, 4.23, 12.45], [-1.83, 3.17, 13.91], [-1.83, 5.29, 15.37], [0.0, 4.23, 18.37], [-1.83, 3.17, 19.84], [-1.83, 5.29, 21.3], [-12.8, 1.07, 24.23], [-1.84, 3.2, 25.84], [-1.84, 5.67, 27.31], [-3.45, 3.62, 41.26], [-1.84, 5.21, 41.48], [-1.85, 2.03, 39.07], [-3.45, 3.62, 39.1], [-3.45, 3.62, 36.78], [-5.05, 2.03, 36.78], [-1.85, 2.03, 34.47], [-3.45, 3.62, 34.47], [-3.45, 3.62, 32.18], [-1.85, 2.03, 32.09], [-1.85, 2.02, 29.86], [-3.43, 3.63, 29.91], [-3.45, 0.45, 41.26], [-1.84, 2.03, 41.48], [-1.85, 5.2, 39.07], [-3.45, 0.45, 39.1], [-3.45, 0.45, 36.78], [-5.05, -1.14, 36.78], [-1.85, 5.21, 34.47], [-3.45, 0.45, 34.47], [-3.46, 0.44, 32.19], [-1.84, 5.21, 32.13], [-1.85, 5.21, 29.85], [-3.45, 0.43, 29.95], [-6.65, 3.62, 41.26], [-5.05, -1.14, 41.48], [-5.05, 2.03, 39.07], [-6.65, 3.62, 39.1], [-6.66, 3.62, 36.78], [-8.26, 2.03, 36.78], [-5.05, 2.03, 34.47], [-6.66, 3.62, 34.47], [-6.66, 3.62, 32.17], [-5.05, 2.03, 32.1], [-5.03, 2.03, 29.8], [-6.65, 3.62, 29.89], [-6.65, 0.45, 41.26], [-5.05, 2.03, 41.48], [-5.05, -1.14, 39.07], [-6.65, 0.45, 39.1], [-6.66, 0.45, 36.78], [-8.26, -1.14, 36.78], [-5.05, -1.14, 34.47], [-6.66, 0.45, 34.47], [-6.66, 0.45, 32.17], [-5.05, -1.14, 32.12], [-5.07, -1.14, 29.84], [-6.65, 0.44, 29.89], [-9.86, 3.62, 41.26], [-8.25, -1.14, 41.48], [-8.26, 2.03, 39.07], [-9.86, 3.62, 39.1], [-9.86, 3.62, 36.78], [-11.46, 2.03, 36.78], [-8.26, 2.03, 34.47], [-9.86, 3.62, 34.47], [-9.86, 3.62, 32.17], [-8.26, 2.03, 32.1], [-8.23, 2.03, 29.83], [-9.86, 3.61, 29.89], [-9.86, 0.45, 41.26], [-8.25, 2.03, 41.48], [-8.26, -1.14, 39.07], [-9.86, 0.45, 39.1], [-9.86, 0.45, 36.78], [-11.46, -1.14, 36.78], [-8.26, -1.14, 34.47], [-9.86, 0.45, 34.47], [-9.86, 0.44, 32.17], [-8.26, -1.14, 32.1], [-8.29, -1.14, 29.83], [-9.87, 0.45, 29.89], [-0.24, 0.45, 41.26], [-11.46, -1.14, 41.48], [-11.46, 2.03, 39.07], [-0.24, 0.45, 39.1], [-0.24, 0.45, 36.78], [-1.85, 5.21, 36.78], [-11.46, 2.03, 34.47], [-0.24, 0.45, 34.47], [-0.24, 0.44, 32.19], [-11.46, 2.03, 32.12], [-11.44, 2.03, 29.84], [-0.24, 0.43, 29.94], [-0.24, 3.62, 41.26], [-11.46, 2.03, 41.48], [-11.46, -1.14, 39.07], [-0.24, 3.62, 39.1], [-0.24, 3.62, 36.78], [-1.85, 2.03, 36.78], [-11.46, -1.14, 34.47], [-0.24, 3.62, 34.47], [-0.24, 3.62, 32.18], [-11.46, -1.14, 32.1], [-11.49, -1.15, 29.8], [-0.26, 3.64, 29.91]], "relaxed_positions_A": [[-9.16, 1.06, 6.52], [-10.99, 0.0, 7.99], [-10.99, 2.12, 9.45], [-9.16, 1.06, 12.45], [-10.99, 0.0, 13.91], [-10.99, 2.12, 15.37], [-9.16, 1.06, 18.37], [-10.99, 0.0, 19.84], [-10.99, 2.12, 21.3], [-9.09, 1.14, 24.35], [-11.02, 0.06, 25.71], [-11.06, 2.24, 27.41], [-5.49, 1.06, 6.52], [-7.33, 0.0, 7.99], [-7.33, 2.12, 9.45], [-5.5, 1.06, 12.45], [-7.33, 0.0, 13.91], [-7.33, 2.12, 15.37], [-5.5, 1.06, 18.37], [-7.33, 0.0, 19.84], [-7.33, 2.12, 21.3], [-5.5, 0.98, 24.36], [-7.35, 0.03, 25.82], [-7.47, 2.05, 27.43], [-7.33, 4.23, 6.52], [-9.16, 3.18, 7.99], [-9.16, -1.05, 9.45], [-7.33, 4.23, 12.45], [-9.16, 3.17, 13.91], [-9.16, -1.06, 15.37], [-7.33, 4.23, 18.37], [-9.16, 3.17, 19.84], [-9.16, -1.06, 21.3], [-7.41, 4.31, 24.35], [-9.15, 3.21, 25.82], [-9.04, -1.12, 27.43], [-1.83, 1.06, 6.52], [-3.66, 0.0, 7.99], [-3.66, 2.12, 9.45], [-1.83, 1.06, 12.45], [-3.66, 0.0, 13.91], [-3.66, 2.12, 15.37], [-1.83, 1.06, 18.37], [-3.66, 0.0, 19.84], [-3.66, 2.12, 21.3], [-1.84, 1.07, 24.38], [-3.67, 0.09, 25.87], [-3.58, 2.11, 27.54], [-3.66, 4.23, 6.52], [-5.49, 3.18, 7.99], [-5.5, -1.05, 9.45], [-3.66, 4.23, 12.45], [-5.5, 3.17, 13.91], [-5.5, -1.06, 15.37], [-3.66, 4.23, 18.37], [-5.5, 3.17, 19.84], [-5.5, -1.06, 21.3], [-3.65, 4.4, 24.3], [-5.48, 3.24, 25.71], [-5.44, -0.93, 27.41], [-10.99, -2.11, 6.52], [-12.82, -3.17, 7.99], [-0.0, 2.12, 9.45], [-10.99, -2.12, 12.45], [0.0, 0.0, 13.91], [0.0, 2.12, 15.37], [-10.99, -2.12, 18.37], [0.0, 0.0, 19.84], [0.0, 2.12, 21.3], [-11.0, -2.2, 24.36], [-0.01, 0.09, 25.87], [-12.92, -1.07, 27.53], [-12.82, 1.06, 6.52], [-1.83, 3.18, 7.99], [-1.83, 5.29, 9.45], [0.0, 4.23, 12.45], [-1.83, 3.17, 13.91], [-1.83, 5.29, 15.37], [0.0, 4.23, 18.37], [-1.83, 3.17, 19.84], [-1.83, 5.29, 21.3], [-12.85, 1.23, 24.29], [-1.84, 3.29, 25.67], [-1.84, 5.34, 27.39], [-3.44, 3.58, 41.4], [-1.83, 5.16, 41.62], [-1.84, 1.99, 39.2], [-3.44, 3.57, 39.24], [-3.44, 3.58, 36.92], [-5.04, 1.99, 36.92], [-1.84, 1.99, 34.61], [-3.44, 3.58, 34.61], [-3.43, 3.56, 32.31], [-1.84, 1.98, 32.19], [-1.84, 1.97, 29.66], [-3.43, 3.58, 30.09], [-3.44, 0.4, 41.4], [-1.83, 1.99, 41.62], [-1.84, 5.16, 39.2], [-3.44, 0.4, 39.24], [-3.44, 0.4, 36.92], [-5.04, -1.18, 36.92], [-1.84, 5.16, 34.61], [-3.44, 0.4, 34.61], [-3.43, 0.41, 32.32], [-1.84, 5.16, 32.25], [-1.84, 5.15, 29.97], [-3.44, 0.38, 30.1], [-6.64, 3.58, 41.4], [-5.04, -1.18, 41.62], [-5.04, 1.99, 39.2], [-6.64, 3.57, 39.24], [-6.65, 3.58, 36.92], [-8.25, 1.99, 36.92], [-5.04, 1.99, 34.61], [-6.65, 3.58, 34.61], [-6.64, 3.58, 32.32], [-5.04, 1.99, 32.19], [-5.02, 1.98, 29.9], [-6.64, 3.59, 30.08], [-6.64, 0.4, 41.4], [-5.04, 1.99, 41.62], [-5.04, -1.19, 39.2], [-6.64, 0.4, 39.24], [-6.65, 0.4, 36.92], [-8.25, -1.18, 36.92], [-5.04, -1.18, 34.61], [-6.65, 0.4, 34.61], [-6.64, 0.4, 32.33], [-5.04, -1.19, 32.24], [-5.06, -1.18, 29.96], [-6.65, 0.4, 30.1], [-9.85, 3.58, 41.4], [-8.24, -1.18, 41.62], [-8.25, 1.99, 39.2], [-9.85, 3.57, 39.24], [-9.85, 3.58, 36.92], [-11.46, 1.99, 36.92], [-8.25, 1.99, 34.61], [-9.85, 3.58, 34.61], [-9.85, 3.57, 32.33], [-8.25, 1.99, 32.24], [-8.23, 1.98, 29.96], [-9.85, 3.58, 30.1], [-9.85, 0.4, 41.4], [-8.24, 1.99, 41.62], [-8.25, -1.19, 39.2], [-9.85, 0.4, 39.24], [-9.85, 0.4, 36.92], [-11.46, -1.18, 36.92], [-8.25, -1.18, 34.61], [-9.85, 0.4, 34.61], [-9.86, 0.4, 32.32], [-8.25, -1.18, 32.24], [-8.27, -1.19, 29.96], [-9.86, 0.41, 30.08], [-0.23, 0.4, 41.4], [-11.45, -1.18, 41.62], [-11.46, 1.99, 39.2], [-0.23, 0.4, 39.24], [-0.23, 0.4, 36.92], [-1.84, 5.16, 36.92], [-11.46, 1.99, 34.61], [-0.23, 0.4, 34.61], [-0.24, 0.41, 32.32], [-11.46, 1.99, 32.24], [-11.44, 1.99, 29.96], [-0.24, 0.38, 30.1], [-0.23, 3.58, 41.4], [-11.45, 1.99, 41.62], [-11.46, -1.19, 39.2], [-0.23, 3.57, 39.24], [-0.23, 3.58, 36.92], [-1.84, 1.99, 36.92], [-11.46, -1.18, 34.61], [-0.23, 3.58, 34.61], [-0.25, 3.56, 32.31], [-11.46, -1.19, 32.19], [-11.48, -1.19, 29.9], [-0.24, 3.58, 30.09]], "largest_force_eV_per_A": 0.086}, "run_times": ["structure search with the learned potential PET-MAD and D3 (180 atoms): 258 s on 16 vCPUs (AMD EPYC).", "r²SCAN+rVV10 potentials and edges of a bulk crystal in our DFT code (3 atoms): 4 s on 16 vCPUs (AMD EPYC).", "HSE06 band edges of a bulk crystal in our DFT code (3 atoms): 7 s on 16 vCPUs (Intel Xeon).", "r²SCAN+rVV10 relaxation of a slab in our DFT code, 3 runs (84 to 180 atoms): 88 to 2,850 s each on 16 vCPUs (Intel Xeon).", "r²SCAN+rVV10 single point of a slab in our DFT code (180 atoms): 392 s on 60 vCPUs (AMD EPYC).", "r²SCAN+rVV10 single point of a slab in our DFT code, 2 runs (84 to 96 atoms): 236 to 325 s each on 16 vCPUs (Intel Xeon)."]}